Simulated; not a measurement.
{"material": "Fddd Sc₂Te₃(001) on C2/m BaBiO₃(10-1)", "family": "junctions of semiconductors and insulators", "design": {"substrate": "BaBiO3", "film": "Sc2Te3", "fit": 1}, "method": "One abrupt interface between two stoichiometric slabs in vacuum, at 0 K, with the film strained to the substrate. Indices are on the axes of each space group's standard setting. Each crystal was relaxed beforehand in r²SCAN+rVV10 in VASP. The learned potential PET-MAD ranked its faces and endings, and with D3 chose the arrangement, and but for magnetic metals and some other magnets set the film's thinning and inner displacements and each slab's far face, which DFT holds as they are. r²SCAN+rVV10 in our DFT code (PAW, 480 eV, dipole correction) relaxed up to 6 Å on each side of the interface, and the same atoms of each slab alone, for up to three pairs of endings. The values are those of the pair with the highest work of separation less the cost of its two cuts, which is the potential's less what the bare slabs gain in DFT. Band edges are those of the unstrained bulk crystals in HSE06, plus any spin–orbit shift from r²SCAN in VASP, lined up by the atoms' potentials in each slab's middle, and followed to the interface along any field there.", "check_against_measurements": {"summary": "The valence offsets were compared with published measurements on 103 pairs, whatever face was measured, and the conduction offsets on 40, many of them derived from measured gaps. They were 0.91 and 0.93 eV off (root mean square). Half of the valence offsets were within 0.38 eV, but 19 missed by over 1 eV, and the worst by 3.9 eV. Sorted afterwards, those with a face that is said to be made neutral by a partly filled plane, or with a warning of a field, did no better than predicting no change, and those with a gap of over 6 eV were about 1.2 eV off. The work and the dipole are unchecked. About a fifth of the library was added after this comparison: most of its magnets, ordered alloys and semimetals, every crystal of over 24 atoms, and those with Pr, Nd or a noble gas.", "properties": {"valence offset": {"bar": "missed, with a mean error in a change of 0.92 eV, against a bar of 0.35 and 1.76 for predicting no change", "least_change_taken_as_resolved": "0.95 eV"}, "conduction offset": {"bar": "missed, with a mean error in a change of 0.70 eV, against a bar of 0.35 and 1.42 for predicting no change", "least_change_taken_as_resolved": "0.95 eV"}}}, "known_limit": "Our DFT code often warns that a k-mesh, which is shifted off Γ, lacks the crystal's symmetry. For 107 bulk crystals with that warning, the HSE06 gaps were within 0.1 eV of VASP's. Its effect on the slabs is untested.", "warnings": ["Spin–orbit coupling may close or invert BaBiO₃'s gap, which these edges don't allow for, so they may be out by a few tenths of an eV.", "Nothing tests how far the two crystals would react in time, or whether this interface could be grown. Other faces, endings or oxygen contents can give very different values."], "caution": "Some of these results are doubtful; see the notes after them.", "substrate": {"formula": "BaBiO3", "space_group": "C2/m", "lattice_lengths_A": [10.615, 6.133, 6.196], "face": "(10-1)", "cells_in_the_ending": 1, "outer_planes_before_relaxing": "O₂, O at 1.2 Å, Ba₂Bi₂ at 1.6 Å, O at 2.1 Å (the cut goes through a plane of O₄, and leaves it partly filled, with O₂)", "on_the_relaxed_bare_face": "each element's outermost atom lies at a depth of 0.0 Å for O, 0.8 Å for Bi and 1.0 Å for Ba", "hse06_gap_eV": 0.59, "r2scan_rvv10_gap_without_spin_orbit_coupling_eV": 0.24, "spin_orbit_coupling_included": true, "bare_ionisation_energy_eV": 5.19, "bare_electron_affinity_eV": 4.6}, "film": {"formula": "Sc2Te3", "space_group": "Fddd", "lattice_lengths_A": [8.261, 11.688, 24.725], "face": "(001)", "cells_in_the_ending": 1, "outer_planes_before_relaxing": "ScTe₂, Sc₂Te₂ at 2.1 Å", "on_the_relaxed_bare_face": "each element's outermost atom lies at a depth of 0.0 Å for Te and 0.5 Å for Sc", "note": "The lattice lengths are the unstrained crystal's, and the bare levels the strained film's.", "hse06_gap_eV": 0.33, "r2scan_rvv10_gap_without_spin_orbit_coupling_eV": 0.25, "spin_orbit_coupling_included": true, "bare_ionisation_energy_eV": 4.86, "bare_electron_affinity_eV": 4.53}, "fit": "2 cells of Sc₂Te₃(001) on 2 of BaBiO₃(10-1), with [100] along [101], in 106.2 Å² and 240 atoms; the film is strained by +5.0% and +4.8% in the plane and −2.1% along its normal", "values": {"valence_offset_eV": 0.79, "conduction_offset_eV": 0.53, "work_of_separation_J_per_m2": 1.46, "shortest_distance_across_A": 1.89, "interface_dipole_eV": 0.46, "alignment": "a broken gap (type III), with the lower conduction edge in BaBiO₃ and the higher valence edge in Sc₂Te₃"}, "standard_errors": {"valence_offset_eV": 0.2, "conduction_offset_eV": 0.2, "interface_dipole_eV": 0.2}, "definitions": {"valence_offset_eV": "The film's valence edge less the substrate's.", "conduction_offset_eV": "The film's conduction edge less the substrate's.", "work_of_separation_J_per_m2": "The energy to part the interface into two relaxed slabs, with the film still strained.", "shortest_distance_across_A": "The shortest distance between an atom of the substrate and one of the film.", "interface_dipole_eV": "How far joining raises the film's levels against the substrate's, from where a common vacuum level puts them.", "standard_errors": "Rough allowances for tied endings, a field in a slab, charge in r²SCAN's bands or a semimetal's gap on the k-mesh. They aren't statistical, and leave out the method's own error."}, "search": ["the learned potential PET-MAD, with D3's dispersion, relaxed 30 placings of 2 pairs of endings, and has a work of separation of 1.55 J/m² for this one", "BaBiO₃ ends, before relaxing and in one cell of its face, in O₂, O at 1.2 Å, Ba₂Bi₂ at 1.6 Å, O at 2.1 Å (the cut goes through a plane of O₄, and leaves it partly filled, with O₂)", "Sc₂Te₃ ends, before relaxing and in one cell of its face, in ScTe₂, Sc₂Te₂ at 2.1 Å"], "other_endings": ["in the same DFT with BaBiO₃ ending in another arrangement of the same planes, which ranks 0.17 J/m² behind: valence offset +0.33 eV, conduction offset +0.07 eV, dipole −0.09 eV and work of separation 1.37 J/m², with a bare ionisation energy of 5.28 eV for BaBiO₃ and Sc–O nearest across (its joined cell's furthest atom, of O, moved 2.04 Å; less sure, for a rearranged joined cell and the start of a reaction or of mixing)"], "bonding": "shortest distance across 1.89 Å (Sc–O, the film's atom first); contacts within 1.17 times their covalent radii and 0.7 Å of both atoms' shortest: Sc–O 4.7 per nm² at 1.89–2.05 Å, Te–O 1.9 per nm² at 2.00–2.10 Å, Te–Ba 3.8 per nm² at 3.75–4.01 Å", "structure": {"cell_A": [[0.0, 8.656, 0.0], [-12.266, 0.0, 0.0], [0.0, 0.0, 61.44]], "symbols": "O O O Ba Bi Bi Ba O O O O O O Ba Bi Bi Ba O O O O O O Ba Bi Bi Ba O O O O O O Ba Bi Bi Ba O O O O O O Ba Bi Bi Ba O O O O O O Ba Bi Bi Ba O O O O O O Ba Bi Bi Ba O O O O O O Ba Bi Bi Ba O O O O O O Ba Bi Bi Ba O O O O O O Ba Bi Bi Ba O O O O O O Ba Bi Bi Ba O O O O O O Ba Bi Bi Ba O O O O O O Ba Bi Bi Ba O O O O O O Ba Bi Bi Ba O O O O O O Ba Bi Bi Ba O O O O O O Ba Bi Bi Ba O O O Te Te Sc Sc Te Te Sc Sc Te Te Te Te Sc Sc Te Te Sc Sc Te Te Te Te Sc Sc Te Te Sc Sc Te Te Te Te Sc Sc Te Te Sc Sc Te Te Te Te Sc Sc Te Te Sc Sc Te Te Te Te Sc Sc Te Te Sc Sc Te Te Te Te Sc Sc Te Te Sc Sc Te Te Te Te Sc Sc Te Te Sc Sc Te Te", "substrate_atoms": 160, "positions_from_the_learned_potential_A": [[-0.76, 4.51, 6.84], [-4.64, 0.1, 6.82], [-2.82, 2.23, 7.78], [-5.86, 6.61, 7.87], [-2.63, 4.47, 7.66], [-3.0, 0.16, 8.0], [-5.86, 2.34, 7.77], [-2.84, 6.72, 8.09], [-4.04, 0.28, 9.78], [-1.07, 0.22, 8.83], [-4.76, 4.23, 9.42], [-1.74, 4.36, 9.62], [-6.09, 6.57, 10.57], [-3.07, 2.46, 10.92], [-6.07, 0.12, 10.95], [-6.15, 4.49, 10.92], [-3.05, 6.56, 10.94], [-0.08, 2.41, 11.3], [-1.49, 4.77, 12.42], [-4.65, 4.77, 12.42], [-1.58, 8.41, 12.56], [-4.55, 8.41, 12.56], [-3.07, 2.17, 13.59], [-6.13, 6.59, 14.0], [-3.07, 4.42, 14.04], [-3.07, 0.09, 14.04], [-6.13, 2.25, 14.08], [-3.07, 6.67, 14.49], [-4.55, 0.43, 15.52], [-1.58, 0.43, 15.52], [-4.65, 4.06, 15.65], [-1.49, 4.06, 15.65], [-6.13, 6.48, 16.68], [-3.07, 2.24, 17.09], [-6.13, 0.07, 17.14], [-6.13, 4.4, 17.14], [-3.07, 6.56, 17.18], [-0.0, 2.32, 17.59], [-1.49, 4.74, 18.62], [-4.65, 4.74, 18.62], [-1.58, 8.37, 18.75], [-4.55, 8.37, 18.75], [-3.07, 2.13, 19.78], [-6.13, 6.55, 20.19], [-3.07, 4.38, 20.23], [-3.07, 0.05, 20.23], [-6.13, 2.21, 20.27], [-3.07, 6.63, 20.69], [-4.55, 0.39, 21.71], [-1.58, 0.39, 21.71], [-4.65, 4.03, 21.85], [-1.49, 4.03, 21.85], [-6.13, 6.44, 22.88], [-3.07, 2.21, 23.29], [-6.13, 0.04, 23.33], [-6.13, 4.36, 23.33], [-3.07, 6.52, 23.37], [-0.0, 2.28, 23.78], [-1.49, 4.7, 24.81], [-4.65, 4.7, 24.81], [-1.58, 8.34, 24.95], [-4.55, 8.34, 24.95], [-3.29, 2.28, 26.01], [-6.12, 6.56, 26.47], [-3.12, 4.35, 26.39], [-3.09, 0.02, 26.42], [-0.0, 2.18, 26.49], [-2.98, 6.44, 26.75], [-4.68, 8.58, 28.18], [-1.23, 0.68, 28.31], [-4.76, 4.35, 27.79], [-1.74, 3.91, 27.89], [-6.34, 6.48, 29.17], [-3.15, 1.91, 29.6], [-6.27, 0.01, 29.59], [-6.0, 4.3, 29.58], [-3.22, 6.62, 29.44], [-11.2, 2.71, 30.83], [-4.57, 8.42, 31.02], [-1.82, 8.49, 30.86], [-6.9, 4.51, 6.84], [-10.78, 0.1, 6.82], [-8.96, 2.23, 7.78], [-11.99, 6.61, 7.87], [-8.76, 4.47, 7.66], [-9.13, 0.16, 8.0], [-11.99, 2.34, 7.77], [-8.98, 6.72, 8.09], [-10.18, 0.28, 9.78], [-7.2, 0.22, 8.83], [-10.89, 4.23, 9.42], [-7.88, 4.36, 9.62], [-12.23, 6.57, 10.57], [-9.2, 2.46, 10.92], [-12.2, 0.12, 10.95], [-0.01, 4.49, 10.92], [-9.19, 6.56, 10.94], [-6.21, 2.41, 11.3], [-7.62, 4.77, 12.42], [-10.78, 4.77, 12.42], [-7.71, 8.41, 12.56], [-10.69, 8.41, 12.56], [-9.2, 2.17, 13.59], [0.0, 6.59, 14.0], [-9.2, 4.42, 14.04], [-9.2, 0.09, 14.04], [0.0, 2.25, 14.08], [-9.2, 6.67, 14.49], [-10.69, 0.43, 15.52], [-7.71, 0.43, 15.52], [-10.78, 4.06, 15.65], [-7.62, 4.06, 15.65], [-12.27, 6.48, 16.68], [-9.2, 2.24, 17.09], [0.0, 0.07, 17.14], [0.0, 4.4, 17.14], [-9.2, 6.56, 17.18], [-6.13, 2.32, 17.59], [-7.62, 4.74, 18.62], [-10.78, 4.74, 18.62], [-7.71, 8.37, 18.75], [-10.69, 8.37, 18.75], [-9.2, 2.13, 19.78], [0.0, 6.55, 20.19], [-9.2, 4.38, 20.23], [-9.2, 0.05, 20.23], [0.0, 2.21, 20.27], [-9.2, 6.63, 20.69], [-10.69, 0.39, 21.71], [-7.71, 0.39, 21.71], [-10.78, 4.03, 21.85], [-7.62, 4.03, 21.85], [-12.27, 6.44, 22.88], [-9.2, 2.21, 23.29], [0.0, 0.04, 23.33], [0.0, 4.36, 23.33], [-9.2, 6.52, 23.37], [-6.13, 2.28, 23.78], [-7.62, 4.7, 24.81], [-10.78, 4.7, 24.81], [-7.71, 8.34, 24.95], [-10.69, 8.34, 24.95], [-9.26, 2.08, 26.06], [-0.03, 6.52, 26.33], [-9.22, 4.37, 26.37], [-9.21, 8.65, 26.4], [-6.13, 2.17, 26.53], [-9.24, 6.57, 26.81], [-10.62, 0.25, 27.96], [-7.71, 0.29, 27.8], [-10.86, 4.12, 28.03], [-7.74, 4.16, 28.39], [-0.49, 6.58, 28.9], [-9.19, 2.19, 29.33], [-12.19, 8.48, 29.67], [-0.07, 4.47, 29.51], [-9.04, 6.37, 29.43], [-5.82, 2.17, 29.3], [-10.95, 5.47, 30.91], [-7.02, 7.56, 32.7], [-4.65, 6.25, 54.62], [-11.31, 6.22, 54.62], [-1.85, 6.24, 54.12], [-11.05, 4.07, 52.64], [-1.82, 4.02, 52.46], [-1.87, 8.46, 52.46], [-11.04, 8.4, 52.67], [-1.84, 6.24, 50.5], [-11.14, 6.3, 50.59], [-4.81, 6.18, 50.59], [-1.76, 8.35, 48.51], [-1.92, 4.12, 48.51], [-11.04, 8.4, 48.5], [-1.84, 6.24, 46.5], [-4.91, 6.21, 46.52], [-11.04, 6.26, 46.52], [-1.84, 1.91, 46.54], [-11.04, 8.4, 44.54], [-1.92, 4.03, 44.53], [-1.76, 8.45, 44.53], [-10.96, 6.28, 42.46], [-4.99, 6.19, 42.46], [-7.97, 6.24, 42.45], [-4.91, 4.07, 40.45], [-1.83, 8.43, 40.47], [-1.85, 4.05, 40.47], [-4.91, 8.4, 40.49], [-1.84, 1.91, 38.49], [-4.99, 6.28, 38.48], [-10.96, 6.19, 38.48], [-1.72, 4.08, 36.54], [-1.97, 8.53, 36.25], [-4.97, 8.39, 36.42], [-1.7, 2.18, 34.4], [-11.1, 6.17, 34.46], [-4.8, 6.07, 34.66], [-1.71, 6.06, 34.47], [-10.95, 4.01, 32.19], [-1.96, 8.45, 32.87], [-2.02, 4.14, 32.36], [-10.78, 1.93, 54.62], [-5.17, 1.89, 54.62], [-7.98, 1.91, 54.12], [-4.91, 8.4, 52.64], [-7.95, 8.34, 52.46], [-8.0, 4.13, 52.46], [-4.91, 4.08, 52.67], [-7.97, 1.91, 50.5], [-5.01, 1.97, 50.59], [-10.94, 1.85, 50.59], [-7.9, 4.03, 48.51], [-8.05, 8.45, 48.51], [-4.91, 4.07, 48.5], [-7.97, 1.91, 46.5], [-11.04, 1.88, 46.52], [-4.9, 1.94, 46.52], [-7.97, 6.24, 46.54], [-4.91, 4.07, 44.54], [-8.06, 8.35, 44.53], [-7.89, 4.12, 44.53], [-4.83, 1.95, 42.46], [-11.12, 1.86, 42.46], [-1.84, 1.91, 42.45], [-11.04, 8.4, 40.45], [-7.97, 4.1, 40.47], [-7.98, 8.37, 40.47], [-11.04, 4.08, 40.49], [-7.97, 6.24, 38.49], [-11.12, 1.96, 38.48], [-4.83, 1.86, 38.48], [-7.9, 8.34, 36.37], [-8.05, 4.24, 36.4], [-11.0, 4.11, 36.39], [-7.85, 6.39, 34.13], [-5.1, 1.89, 34.45], [-11.03, 1.9, 34.46], [-8.05, 2.08, 34.56], [-5.08, 8.22, 32.81], [-8.0, 4.05, 32.38], [-8.76, 0.1, 32.56]], "relaxed_positions_A": [[-0.76, 4.51, 6.84], [-4.64, 0.1, 6.82], [-2.82, 2.23, 7.78], [-5.86, 6.61, 7.87], [-2.63, 4.47, 7.66], [-3.0, 0.16, 8.0], [-5.86, 2.34, 7.77], [-2.84, 6.72, 8.09], [-4.04, 0.28, 9.78], [-1.07, 0.22, 8.83], [-4.76, 4.23, 9.42], [-1.74, 4.36, 9.62], [-6.09, 6.57, 10.57], [-3.07, 2.46, 10.92], [-6.07, 0.12, 10.95], [-6.15, 4.49, 10.92], [-3.05, 6.56, 10.94], [-0.08, 2.41, 11.3], [-1.49, 4.77, 12.42], [-4.65, 4.77, 12.42], [-1.58, 8.41, 12.56], [-4.55, 8.41, 12.56], [-3.07, 2.17, 13.59], [-6.13, 6.59, 14.0], [-3.07, 4.42, 14.04], [-3.07, 0.09, 14.04], [-6.13, 2.25, 14.08], [-3.07, 6.67, 14.49], [-4.55, 0.43, 15.52], [-1.58, 0.43, 15.52], [-4.65, 4.06, 15.65], [-1.49, 4.06, 15.65], [-6.13, 6.48, 16.68], [-3.07, 2.24, 17.09], [-6.13, 0.07, 17.14], [-6.13, 4.4, 17.14], [-3.07, 6.56, 17.18], [0.0, 2.32, 17.59], [-1.49, 4.74, 18.62], [-4.65, 4.74, 18.62], [-1.58, 8.37, 18.75], [-4.55, 8.37, 18.75], [-3.07, 2.13, 19.78], [-6.13, 6.55, 20.19], [-3.07, 4.38, 20.23], [-3.07, 0.05, 20.23], [-6.13, 2.21, 20.27], [-3.07, 6.63, 20.69], [-4.55, 0.39, 21.71], [-1.58, 0.39, 21.71], [-4.65, 4.03, 21.85], [-1.49, 4.03, 21.85], [-6.13, 6.44, 22.88], [-3.07, 2.21, 23.29], [-6.13, 0.04, 23.33], [-6.13, 4.36, 23.33], [-3.07, 6.52, 23.37], [0.0, 2.28, 23.78], [-1.49, 4.7, 24.81], [-4.65, 4.7, 24.81], [-1.58, 8.34, 24.95], [-4.55, 8.34, 24.95], [-3.31, 2.28, 25.95], [-6.13, 6.55, 26.48], [-3.14, 4.33, 26.38], [-3.09, 0.01, 26.43], [0.01, 2.17, 26.5], [-3.03, 6.41, 26.69], [-4.72, 8.57, 28.17], [-1.23, 0.72, 28.33], [-4.75, 4.32, 27.77], [-1.74, 3.93, 27.84], [-6.34, 6.47, 29.15], [-3.18, 1.89, 29.61], [-6.27, -0.02, 29.61], [-6.02, 4.3, 29.59], [-3.22, 6.6, 29.41], [-11.22, 2.75, 30.8], [-4.56, 8.38, 31.0], [-1.84, 8.48, 30.85], [-6.9, 4.51, 6.84], [-10.78, 0.1, 6.82], [-8.96, 2.23, 7.78], [-11.99, 6.61, 7.87], [-8.76, 4.47, 7.66], [-9.13, 0.16, 8.0], [-11.99, 2.34, 7.77], [-8.98, 6.72, 8.09], [-10.18, 0.28, 9.78], [-7.2, 0.22, 8.83], [-10.89, 4.23, 9.42], [-7.88, 4.36, 9.62], [-12.23, 6.57, 10.57], [-9.2, 2.46, 10.92], [-12.2, 0.12, 10.95], [-0.01, 4.49, 10.92], [-9.19, 6.56, 10.94], [-6.21, 2.41, 11.3], [-7.62, 4.77, 12.42], [-10.78, 4.77, 12.42], [-7.71, 8.41, 12.56], [-10.69, 8.41, 12.56], [-9.2, 2.17, 13.59], [0.0, 6.59, 14.0], [-9.2, 4.42, 14.04], [-9.2, 0.09, 14.04], [0.0, 2.25, 14.08], [-9.2, 6.67, 14.49], [-10.69, 0.43, 15.52], [-7.71, 0.43, 15.52], [-10.78, 4.06, 15.65], [-7.62, 4.06, 15.65], [-12.27, 6.48, 16.68], [-9.2, 2.24, 17.09], [0.0, 0.07, 17.14], [0.0, 4.4, 17.14], [-9.2, 6.56, 17.18], [-6.13, 2.32, 17.59], [-7.62, 4.74, 18.62], [-10.78, 4.74, 18.62], [-7.71, 8.37, 18.75], [-10.69, 8.37, 18.75], [-9.2, 2.13, 19.78], [0.0, 6.55, 20.19], [-9.2, 4.38, 20.23], [-9.2, 0.05, 20.23], [0.0, 2.21, 20.27], [-9.2, 6.63, 20.69], [-10.69, 0.39, 21.71], [-7.71, 0.39, 21.71], [-10.78, 4.03, 21.85], [-7.62, 4.03, 21.85], [-12.27, 6.44, 22.88], [-9.2, 2.21, 23.29], [0.0, 0.04, 23.33], [0.0, 4.36, 23.33], [-9.2, 6.52, 23.37], [-6.13, 2.28, 23.78], [-7.62, 4.7, 24.81], [-10.78, 4.7, 24.81], [-7.71, 8.34, 24.95], [-10.69, 8.34, 24.95], [-9.25, 2.08, 26.05], [-0.03, 6.51, 26.34], [-9.22, 4.36, 26.41], [-9.22, 8.65, 26.41], [-6.15, 2.14, 26.55], [-9.26, 6.56, 26.81], [-10.64, 0.26, 27.96], [-7.73, 0.25, 27.83], [-10.85, 4.11, 28.0], [-7.75, 4.15, 28.38], [-0.5, 6.6, 28.9], [-9.18, 2.17, 29.35], [-12.21, 8.48, 29.67], [-0.05, 4.45, 29.52], [-9.04, 6.41, 29.43], [-5.86, 2.15, 29.3], [-10.96, 5.47, 30.87], [-7.01, 7.57, 32.73], [-4.63, 6.26, 54.62], [-11.29, 6.22, 54.62], [-1.83, 6.24, 54.12], [-11.03, 4.08, 52.65], [-1.8, 4.02, 52.46], [-1.85, 8.47, 52.46], [-11.02, 8.41, 52.67], [-1.82, 6.24, 50.5], [-11.12, 6.3, 50.59], [-4.79, 6.18, 50.59], [-1.75, 8.36, 48.51], [-1.9, 4.13, 48.51], [-11.02, 8.41, 48.5], [-1.82, 6.25, 46.5], [-4.89, 6.22, 46.52], [-11.02, 6.27, 46.52], [-1.82, 1.91, 46.55], [-11.02, 8.4, 44.54], [-1.91, 4.03, 44.53], [-1.74, 8.46, 44.53], [-10.94, 6.29, 42.46], [-4.97, 6.2, 42.46], [-7.95, 6.24, 42.45], [-4.89, 4.08, 40.45], [-1.82, 8.44, 40.47], [-1.83, 4.05, 40.47], [-4.89, 8.41, 40.49], [-1.82, 1.91, 38.49], [-4.97, 6.29, 38.48], [-10.94, 6.19, 38.48], [-1.71, 4.08, 36.53], [-1.97, 8.53, 36.22], [-4.96, 8.4, 36.44], [-1.74, 2.18, 34.41], [-11.1, 6.18, 34.46], [-4.8, 6.05, 34.66], [-1.72, 6.06, 34.48], [-10.95, 4.03, 32.2], [-1.94, 8.45, 32.84], [-1.98, 4.16, 32.35], [-10.76, 1.93, 54.62], [-5.15, 1.9, 54.62], [-7.96, 1.92, 54.12], [-4.89, 8.41, 52.65], [-7.93, 8.35, 52.46], [-7.98, 4.14, 52.46], [-4.89, 4.08, 52.67], [-7.96, 1.92, 50.5], [-4.99, 1.97, 50.59], [-10.92, 1.86, 50.59], [-7.88, 4.03, 48.51], [-8.03, 8.46, 48.51], [-4.89, 4.08, 48.5], [-7.95, 1.92, 46.5], [-11.02, 1.89, 46.52], [-4.89, 1.94, 46.52], [-7.95, 6.24, 46.55], [-4.89, 4.08, 44.54], [-8.04, 8.36, 44.53], [-7.87, 4.13, 44.53], [-4.81, 1.96, 42.46], [-11.1, 1.87, 42.46], [-1.82, 1.91, 42.45], [-11.02, 8.4, 40.45], [-7.95, 4.11, 40.47], [-7.96, 8.38, 40.47], [-11.02, 4.08, 40.49], [-7.95, 6.24, 38.49], [-11.1, 1.96, 38.48], [-4.81, 1.87, 38.48], [-7.88, 8.37, 36.38], [-8.04, 4.24, 36.38], [-10.97, 4.11, 36.38], [-7.87, 6.41, 34.16], [-5.07, 1.91, 34.42], [-11.04, 1.92, 34.43], [-8.01, 2.09, 34.54], [-5.05, 8.2, 32.81], [-8.0, 4.08, 32.36], [-8.75, 0.08, 32.56]], "largest_force_eV_per_A": 0.019}, "notes_on_the_results": {"warnings": ["BaBiO₃'s bare levels, and so the dipole, are those of its partly filled plane, and may be far from a real surface's. So may the line-up, where the crystals hardly bond.", "r²SCAN all but closes Sc₂Te₃'s gap, so its edges are less sure.", "In r²SCAN's narrower gaps the two crystals' bands overlap, so charge that passes between them may make the offsets too small.", "The joined cell has rearranged, moving an atom of O in BaBiO₃ by 3.7 Å, and another search could end elsewhere.", "The crystals have begun to react or mix, and the values include that. These atoms have lost at least half of their shortest bonds to their own crystal, and are bonded to the other: 2 O of BaBiO₃ (from Bi to Sc)."]}, "run_times": ["structure search with the learned potential PET-MAD and D3 (240 atoms): 472 s on 16 vCPUs (AMD EPYC).", "r²SCAN+rVV10 potentials and edges of a bulk crystal in our DFT code, 2 runs (10 to 20 atoms): 6 to 26 s each on 16 vCPUs (Intel Xeon).", "HSE06 band edges of a bulk crystal in our DFT code (10 atoms): 16 s on 16 vCPUs (AMD EPYC).", "HSE06 band edges of a bulk crystal in our DFT code (20 atoms): 36 s on 60 vCPUs (AMD EPYC).", "r²SCAN+rVV10 relaxation of a slab in our DFT code, 5 runs (80 to 240 atoms): 150 to 2,140 s each on 16 vCPUs (Intel Xeon).", "r²SCAN+rVV10 single point of a slab in our DFT code, 2 runs (240 atoms): 343 to 690 s each on 60 vCPUs (Intel Xeon).", "r²SCAN+rVV10 single point of a slab in our DFT code, 3 runs (80 to 160 atoms): 122 to 344 s each on 16 vCPUs (Intel Xeon)."]}